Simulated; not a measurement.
{"series": "Ordered monolayers: R = octadecyl; bare Cu(100); 5.26 molecules per nm²", "what_changes": "the head", "about": "These values are gathered from the members' own records, and the series may have further members that aren't given here. A pair of members is compared in the methods that have both. The methods disagree on it if two put it in opposite orders, each by more than any stated margin, and it's otherwise too close to tell if one is within that margin. Signs are counted likewise. A percentage is null where the mean size is within the margin. Agreement between methods doesn't show that they're right.", "quantities": [{"quantity": "the energy of the equation, per molecule, in eV", "methods_and_checks": ["Plane-wave PAW DFT in VASP 6.6.1, at 0 K with no vibrations. rev-vdW-DF2 relaxed the structures, and r²SCAN+rVV10, optB88-vdW and BEEF-vdW are single points on those. These calculations missed our marks against measured monolayers, as their changes of work function are off by 69 to 87%, mostly too negative, and their energies are unchecked. A second, harder search of 55 random layers found a packing over 0.1 eV lower for 3 of them, by up to 0.3 eV (16%). It moved their changes of work function, which depend strongly on the packing, by about 0.14 eV (12%) on average, and by up to 1.6 eV."], "members": [{"member": "R–COOH → RCOO* + ½ H₂", "rev-vdW-DF2": -2.41, "r²SCAN+rVV10": -2.72, "optB88-vdW": -3.19, "BEEF-vdW": -1.66}, {"member": "R–C≡CH → RCC* + ½ H₂", "rev-vdW-DF2": -2.48, "r²SCAN+rVV10": -2.81, "optB88-vdW": -3.03, "BEEF-vdW": -1.53}, {"member": "R–NH₂ → RNH₂*", "note": "Not every molecule has a bond to the face, going by distances.", "rev-vdW-DF2": -2.11, "r²SCAN+rVV10": -2.25, "optB88-vdW": -2.77, "BEEF-vdW": -1.48}, {"member": "R–OH → RO* + ½ H₂", "rev-vdW-DF2": -1.87, "r²SCAN+rVV10": -2.11, "optB88-vdW": -2.57, "BEEF-vdW": -1.15}, {"member": "R–PO(OH)₂ → RPO₃* + H₂", "note": "This layer is overcrowded: in rev-vdW-DF2 that of 4.51 per nm², at -2.42 eV a molecule, is lower even per area.", "rev-vdW-DF2": -1.79, "r²SCAN+rVV10": -2.27, "optB88-vdW": -2.58, "BEEF-vdW": -0.68}, {"member": "R–PO(OH)₂ → RPO₃H* + ½ H₂", "note": "A proton has passed between the cell's heads, which hold 0 and 2 acidic H, so the equation gives only their average form.", "rev-vdW-DF2": -3.18, "r²SCAN+rVV10": -3.52, "optB88-vdW": -3.96, "BEEF-vdW": -2.25}, {"member": "R–SH → RS* + ½ H₂", "rev-vdW-DF2": -2.88, "r²SCAN+rVV10": -3.21, "optB88-vdW": -3.48, "BEEF-vdW": -1.94}, {"member": "R–SO₃H → RSO₃* + ½ H₂", "rev-vdW-DF2": -2.73, "r²SCAN+rVV10": -3.13, "optB88-vdW": -3.52, "BEEF-vdW": -1.84}], "agreement": {"margin": 0.1, "all methods": {"on_each_member's_sign": {"agree": 8, "disagree": 0}, "on_each_pair's_order": {"agree": 23, "disagree": 1, "too_close_to_tell": 4}}, "r²SCAN+rVV10 against rev-vdW-DF2": {"on_each_member's_sign": {"agree": 8, "disagree": 0}, "on_each_pair's_order": {"agree": 24, "disagree": 0, "too_close_to_tell": 4}, "mean_difference": -0.321, "mean_absolute_difference_as_percent_of_the_mean_size": 13.2, "mean_absolute_difference_in_changes_between_members_as_percent_of_their_mean_size": 19.6}, "optB88-vdW against rev-vdW-DF2": {"on_each_member's_sign": {"agree": 8, "disagree": 0}, "on_each_pair's_order": {"agree": 25, "disagree": 0, "too_close_to_tell": 3}, "mean_difference": -0.706, "mean_absolute_difference_as_percent_of_the_mean_size": 29.0, "mean_absolute_difference_in_changes_between_members_as_percent_of_their_mean_size": 18.4}, "BEEF-vdW against rev-vdW-DF2": {"on_each_member's_sign": {"agree": 8, "disagree": 0}, "on_each_pair's_order": {"agree": 24, "disagree": 0, "too_close_to_tell": 4}, "mean_difference": 0.865, "mean_absolute_difference_as_percent_of_the_mean_size": 35.6, "mean_absolute_difference_in_changes_between_members_as_percent_of_their_mean_size": 30.6}}}, {"quantity": "the change of work function, in eV", "methods_and_checks": ["Plane-wave PAW DFT in VASP 6.6.1, at 0 K with no vibrations. rev-vdW-DF2 relaxed the structures, and r²SCAN+rVV10, optB88-vdW and BEEF-vdW are single points on those. These calculations missed our marks against measured monolayers, as their changes of work function are off by 69 to 87%, mostly too negative, and their energies are unchecked. A second, harder search of 55 random layers found a packing over 0.1 eV lower for 3 of them, by up to 0.3 eV (16%). It moved their changes of work function, which depend strongly on the packing, by about 0.14 eV (12%) on average, and by up to 1.6 eV."], "members": [{"member": "R–COOH → RCOO* + ½ H₂", "rev-vdW-DF2": -0.82, "r²SCAN+rVV10": -0.83, "optB88-vdW": -0.77, "BEEF-vdW": -0.62}, {"member": "R–C≡CH → RCC* + ½ H₂", "rev-vdW-DF2": -2.03, "r²SCAN+rVV10": -2.07, "optB88-vdW": -1.93, "BEEF-vdW": -1.9}, {"member": "R–NH₂ → RNH₂*", "note": "Not every molecule has a bond to the face, going by distances.", "rev-vdW-DF2": -2.17, "r²SCAN+rVV10": -2.21, "optB88-vdW": -2.17, "BEEF-vdW": -2.1}, {"member": "R–OH → RO* + ½ H₂", "rev-vdW-DF2": -1.34, "r²SCAN+rVV10": -1.33, "optB88-vdW": -1.34, "BEEF-vdW": -1.16}, {"member": "R–PO(OH)₂ → RPO₃* + H₂", "note": "This layer is overcrowded: in rev-vdW-DF2 that of 4.51 per nm², at -2.42 eV a molecule, is lower even per area.", "rev-vdW-DF2": 0.31, "r²SCAN+rVV10": 0.44, "optB88-vdW": 0.37, "BEEF-vdW": 0.55}, {"member": "R–PO(OH)₂ → RPO₃H* + ½ H₂", "note": "A proton has passed between the cell's heads, which hold 0 and 2 acidic H, so the equation gives only their average form.", "rev-vdW-DF2": -0.88, "r²SCAN+rVV10": -0.89, "optB88-vdW": -0.85, "BEEF-vdW": -0.7}, {"member": "R–SH → RS* + ½ H₂", "rev-vdW-DF2": -1.83, "r²SCAN+rVV10": -1.87, "optB88-vdW": -1.8, "BEEF-vdW": -1.66}, {"member": "R–SO₃H → RSO₃* + ½ H₂", "rev-vdW-DF2": -0.62, "r²SCAN+rVV10": -0.62, "optB88-vdW": -0.59, "BEEF-vdW": -0.42}], "agreement": {"margin": 0.3, "all methods": {"on_each_member's_sign": {"agree": 8, "disagree": 0}, "on_each_pair's_order": {"agree": 23, "disagree": 0, "too_close_to_tell": 5}}, "r²SCAN+rVV10 against rev-vdW-DF2": {"on_each_member's_sign": {"agree": 8, "disagree": 0}, "on_each_pair's_order": {"agree": 23, "disagree": 0, "too_close_to_tell": 5}, "mean_difference": 0.0, "mean_absolute_difference_as_percent_of_the_mean_size": 2.8, "mean_absolute_difference_in_changes_between_members_as_percent_of_their_mean_size": 5.6}, "optB88-vdW against rev-vdW-DF2": {"on_each_member's_sign": {"agree": 8, "disagree": 0}, "on_each_pair's_order": {"agree": 23, "disagree": 0, "too_close_to_tell": 5}, "mean_difference": 0.0375, "mean_absolute_difference_as_percent_of_the_mean_size": 3.0, "mean_absolute_difference_in_changes_between_members_as_percent_of_their_mean_size": 3.8}, "BEEF-vdW against rev-vdW-DF2": {"on_each_member's_sign": {"agree": 8, "disagree": 0}, "on_each_pair's_order": {"agree": 23, "disagree": 0, "too_close_to_tell": 5}, "mean_difference": 0.171, "mean_absolute_difference_as_percent_of_the_mean_size": 13.7, "mean_absolute_difference_in_changes_between_members_as_percent_of_their_mean_size": 5.8}}}]}